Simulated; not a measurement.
{"material": "F-43m ZnTe(110) on Pnma LaYO₃(001)", "family": "junctions of semiconductors and insulators", "design": {"substrate": "LaYO3", "film": "ZnTe", "fit": 1}, "method": "One abrupt interface between two stoichiometric slabs in vacuum, at 0 K, with the film strained to the substrate. Indices are on the axes of each space group's standard setting. Each crystal was relaxed beforehand in r²SCAN+rVV10 in VASP. The learned potential PET-MAD ranked its faces and endings, and with D3 chose the arrangement, and but for magnetic metals and some other magnets set the film's thinning and inner displacements and each slab's far face, which DFT holds as they are. r²SCAN+rVV10 in our DFT code (PAW, 480 eV, dipole correction) relaxed up to 6 Å on each side of the interface, and the same atoms of each slab alone, for up to three pairs of endings. The values are those of the pair with the highest work of separation less the cost of its two cuts, which is the potential's less what the bare slabs gain in DFT. That pair's bare substrate is then looked up in a table, made once beforehand, of the slabs that this library's calculations relaxed for the same cut of that face. The lowest in the same cell and on the same k-mesh is taken, unless one on another mesh, or in a smaller cell that tiles this one, is clearly lower. Any with more paired anions is passed over. The table's slab is run as it stands, in this cell and on this k-mesh, and here it's 0.09 J/m² lower than the search's own. So the work of separation, the substrate's bare levels and the dipole are that slab's. The bare film is the search's own, and may not be its lowest. The field that carries the joined cell's band edges to the interface is still fitted with the search's own slab. Band edges are those of the unstrained bulk crystals in HSE06, plus any spin–orbit shift, lined up by the atoms' potentials in each slab's middle, and followed to the interface along any field there. The spin–orbit shifts of LaYO₃ and ZnTe are from r²SCAN in VASP.", "check_against_measurements": {"summary": "The valence offsets were compared with published measurements on 103 pairs, whatever face was measured, and the conduction offsets on 40, many of them derived from measured gaps. They were 0.91 and 0.93 eV off (root mean square). Half of the valence offsets were within 0.38 eV, but 19 missed by over 1 eV, and the worst by 3.9 eV. Sorted afterwards, those with a face that is said to be made neutral by a partly filled plane, or with a warning of a field, did no better than predicting no change, and those with a gap of over 6 eV were about 1.2 eV off. The work and the dipole are unchecked. About a fifth of the library was added after this comparison: most of its magnets, ordered alloys and semimetals, every crystal of over 24 atoms, and those with Pr, Nd or a noble gas.", "properties": {"valence offset": {"bar": "missed, with a mean error in a change of 0.92 eV, against a bar of 0.35 and 1.76 for predicting no change", "least_change_taken_as_resolved": "0.95 eV"}, "conduction offset": {"bar": "missed, with a mean error in a change of 0.70 eV, against a bar of 0.35 and 1.42 for predicting no change", "least_change_taken_as_resolved": "0.95 eV"}}}, "known_limit": "Our DFT code often warns that a k-mesh, which is shifted off Γ, lacks the crystal's symmetry. For 107 bulk crystals with that warning, the HSE06 gaps were within 0.1 eV of VASP's. Its effect on the slabs is untested.", "warnings": ["Nothing tests how far the two crystals would react in time, or whether this interface could be grown. Other faces, endings or oxygen contents can give very different values."], "caution": "Some of these results are doubtful; see the notes after them.", "substrate": {"formula": "LaYO3", "space_group": "Pnma", "lattice_lengths_A": [6.075, 8.487, 5.868], "face": "(001)", "cells_in_the_ending": 1, "outer_planes_before_relaxing": "O₂, O at 0.4 Å, La₂Y₂ at 1.1 Å, O at 1.9 Å", "on_the_relaxed_bare_face": "each element's outermost atom lies at a depth of 0.0 Å for O, 0.5 Å for La and 0.8 Å for Y", "hse06_gap_eV": 6.29, "r2scan_rvv10_gap_without_spin_orbit_coupling_eV": 4.99, "spin_orbit_coupling_included": true, "bare_ionisation_energy_eV": 6.18, "bare_electron_affinity_eV": -0.12}, "film": {"formula": "ZnTe", "space_group": "F-43m", "lattice_lengths_A": [6.085, 6.085, 6.085], "face": "(110)", "cells_in_the_ending": 1, "outer_planes_before_relaxing": "ZnTe, ZnTe at 2.2 Å", "on_the_relaxed_bare_face": "each element's outermost atom lies at a depth of 0.0 Å for Te and 0.7 Å for Zn", "note": "The lattice lengths are the unstrained crystal's, and the bare levels the strained film's.", "hse06_gap_eV": 2.03, "r2scan_rvv10_gap_without_spin_orbit_coupling_eV": 1.83, "spin_orbit_coupling_included": true, "bare_ionisation_energy_eV": 5.36, "bare_electron_affinity_eV": 3.33}, "fit": "2 cells of ZnTe(110) on 1 of LaYO₃(001), with [001] along [100], in 51.6 Å² and 106 atoms; the film is strained by −0.2% and −1.4% in the plane and +0.5% along its normal", "values": {"valence_offset_eV": 1.98, "conduction_offset_eV": -2.28, "work_of_separation_J_per_m2": 1.14, "shortest_distance_across_A": 1.94, "interface_dipole_eV": 1.16, "alignment": "straddling (type I), with the lower conduction edge in ZnTe and the higher valence edge in ZnTe"}, "standard_errors": {}, "definitions": {"valence_offset_eV": "The film's valence edge less the substrate's.", "conduction_offset_eV": "The film's conduction edge less the substrate's.", "work_of_separation_J_per_m2": "The energy to part the interface into two relaxed slabs, with the film still strained.", "shortest_distance_across_A": "The shortest distance between an atom of the substrate and one of the film.", "interface_dipole_eV": "How far joining raises the film's levels against the substrate's, from where a common vacuum level puts them."}, "search": ["the learned potential PET-MAD, with D3's dispersion, relaxed 32 placings, and has a work of separation of 1.31 J/m² for this one, against its own bare slabs", "LaYO₃ ends, before relaxing and in one cell of its face, in O₂, O at 0.4 Å, La₂Y₂ at 1.1 Å, O at 1.9 Å", "ZnTe ends, before relaxing and in one cell of its face, in ZnTe, ZnTe at 2.2 Å"], "other_endings": [], "bonding": "shortest distance across 1.94 Å (Zn–O, the film's atom first); contacts within 1.17 times their covalent radii and 0.7 Å of both atoms' shortest: Zn–O 3.9 per nm² at 1.94 Å, Te–La 3.9 per nm² at 3.49–3.56 Å, Te–Y 7.8 per nm² at 3.59–3.69 Å", "structure": {"cell_A": [[6.075, 0.0, 0.0], [0.0, 8.487, 0.0], [0.0, 0.0, 51.84]], "symbols": "O O O La Y Y La O O O O O O La Y Y La O O O O O O La Y Y La O O O O O O La Y Y La O O O O O O La Y Y La O O O O O O La Y Y La O O O O O O La Y Y La O O O Zn Te Zn Te Zn Te Zn Te Zn Te Zn Te Zn Te Zn Te Zn Te Zn Te Zn Te Zn Te Zn Te Zn Te Zn Te Zn Te Zn Te Zn Te", "substrate_atoms": 70, "positions_from_the_learned_potential_A": [[2.26, 4.06, 6.63], [2.26, 0.18, 6.63], [0.55, 6.37, 7.04], [3.26, 2.12, 7.34], [0.22, 8.47, 7.49], [0.23, 4.27, 7.49], [2.94, 6.37, 7.16], [5.65, 2.12, 7.63], [4.31, 4.89, 8.53], [4.3, 7.84, 8.52], [1.01, 4.53, 9.45], [1.01, 8.21, 9.45], [2.72, 2.12, 9.58], [5.75, 6.36, 10.21], [3.07, 8.47, 10.31], [3.07, 4.26, 10.31], [0.36, 2.12, 10.49], [3.39, 6.37, 11.09], [4.9, 3.66, 11.46], [4.9, 0.59, 11.46], [1.86, 3.66, 12.15], [1.86, 0.59, 12.15], [0.36, 6.37, 12.51], [3.34, 2.12, 13.18], [0.0, 0.0, 13.27], [0.0, 4.24, 13.27], [2.74, 6.37, 13.37], [5.71, 2.12, 14.04], [4.22, 4.83, 14.4], [4.22, 7.9, 14.4], [1.18, 4.83, 15.08], [1.18, 7.9, 15.08], [2.67, 2.12, 15.44], [5.77, 6.37, 16.11], [3.04, 0.0, 16.21], [3.04, 4.24, 16.21], [0.3, 2.12, 16.3], [3.4, 6.37, 16.97], [4.9, 3.66, 17.33], [4.9, 0.59, 17.33], [1.86, 3.66, 18.01], [1.86, 0.59, 18.01], [0.36, 6.37, 18.38], [3.34, 2.12, 19.05], [0.0, 0.0, 19.14], [0.0, 4.24, 19.14], [2.74, 6.37, 19.23], [5.71, 2.12, 19.9], [4.22, 4.83, 20.27], [4.22, 7.9, 20.27], [1.3, 4.85, 20.88], [1.31, 7.87, 20.87], [2.7, 2.12, 21.41], [5.79, 6.36, 21.92], [3.06, 0.0, 22.1], [3.06, 4.24, 22.1], [0.26, 2.13, 22.17], [3.36, 6.37, 22.91], [5.21, 4.11, 22.84], [5.22, 0.14, 22.82], [1.97, 3.72, 24.09], [1.97, 0.54, 24.08], [0.43, 6.37, 24.32], [3.15, 2.12, 25.4], [5.99, 0.01, 24.83], [5.99, 4.24, 24.84], [2.82, 6.36, 25.08], [5.3, 2.12, 24.66], [4.06, 4.49, 26.01], [4.06, 8.23, 26.0], [5.42, 8.45, 44.47], [0.58, 2.09, 45.21], [1.89, 2.09, 42.94], [3.44, 8.45, 42.82], [4.97, 8.45, 40.66], [0.44, 2.08, 40.71], [1.92, 2.08, 38.53], [3.46, 8.44, 38.53], [4.96, 8.44, 36.37], [0.42, 2.08, 36.37], [1.92, 2.08, 34.21], [3.46, 8.44, 34.21], [4.96, 8.47, 32.07], [0.42, 2.09, 32.04], [1.85, 2.09, 29.84], [3.44, 8.48, 29.9], [4.88, 8.32, 27.76], [0.41, 2.11, 27.64], [5.42, 4.21, 44.47], [0.58, 6.33, 45.21], [1.89, 6.33, 42.94], [3.44, 4.21, 42.82], [4.97, 4.2, 40.66], [0.44, 6.33, 40.71], [1.92, 6.32, 38.53], [3.46, 4.2, 38.53], [4.96, 4.2, 36.37], [0.42, 6.32, 36.37], [1.92, 6.32, 34.21], [3.46, 4.2, 34.21], [4.96, 4.19, 32.07], [0.4, 6.33, 32.06], [1.93, 6.34, 29.97], [3.44, 4.2, 29.91], [4.88, 4.38, 27.77], [0.59, 6.35, 27.73]], "relaxed_positions_A": [[2.26, 4.06, 6.63], [2.26, 0.18, 6.63], [0.55, 6.37, 7.04], [3.26, 2.12, 7.34], [0.22, 8.47, 7.49], [0.23, 4.27, 7.49], [2.94, 6.37, 7.16], [5.65, 2.12, 7.63], [4.31, 4.89, 8.53], [4.3, 7.84, 8.52], [1.01, 4.53, 9.45], [1.01, 8.21, 9.45], [2.72, 2.12, 9.58], [5.75, 6.36, 10.21], [3.07, 8.47, 10.31], [3.07, 4.26, 10.31], [0.36, 2.12, 10.49], [3.39, 6.37, 11.09], [4.9, 3.66, 11.46], [4.9, 0.59, 11.46], [1.86, 3.66, 12.15], [1.86, 0.59, 12.15], [0.36, 6.37, 12.51], [3.34, 2.12, 13.18], [0.0, 0.0, 13.27], [0.0, 4.24, 13.27], [2.74, 6.37, 13.37], [5.71, 2.12, 14.04], [4.22, 4.83, 14.4], [4.22, 7.9, 14.4], [1.18, 4.83, 15.08], [1.18, 7.9, 15.08], [2.67, 2.12, 15.44], [5.77, 6.37, 16.11], [3.04, 0.0, 16.21], [3.04, 4.24, 16.21], [0.3, 2.12, 16.3], [3.4, 6.37, 16.97], [4.9, 3.66, 17.33], [4.9, 0.59, 17.33], [1.86, 3.66, 18.01], [1.86, 0.59, 18.01], [0.36, 6.37, 18.38], [3.34, 2.12, 19.05], [0.0, 0.0, 19.14], [0.0, 4.24, 19.14], [2.74, 6.37, 19.23], [5.71, 2.12, 19.9], [4.22, 4.83, 20.27], [4.22, 7.9, 20.27], [1.3, 4.84, 20.88], [1.3, 7.89, 20.88], [2.71, 2.12, 21.43], [5.79, 6.36, 21.92], [3.06, 0.0, 22.1], [3.06, 4.24, 22.1], [0.27, 2.12, 22.17], [3.35, 6.36, 22.92], [5.2, 4.1, 22.84], [5.2, 0.14, 22.84], [1.96, 3.72, 24.09], [1.96, 0.53, 24.08], [0.42, 6.36, 24.33], [3.14, 2.12, 25.39], [5.98, 0.0, 24.83], [5.98, 4.23, 24.83], [2.81, 6.36, 25.08], [5.3, 2.12, 24.68], [4.05, 4.49, 26.04], [4.05, 8.23, 26.03], [5.42, 8.48, 44.51], [0.58, 2.12, 45.25], [1.89, 2.11, 42.98], [3.44, 8.48, 42.86], [4.96, 8.47, 40.71], [0.43, 2.11, 40.75], [1.92, 2.1, 38.58], [3.45, 8.47, 38.58], [4.95, 8.47, 36.41], [0.42, 2.1, 36.41], [1.92, 2.1, 34.25], [3.45, 8.47, 34.25], [4.95, 8.48, 32.09], [0.42, 2.1, 32.09], [1.84, 2.1, 29.87], [3.44, 8.49, 29.94], [4.88, 8.34, 27.78], [0.41, 2.11, 27.68], [5.42, 4.24, 44.51], [0.58, 6.36, 45.25], [1.89, 6.36, 42.98], [3.44, 4.24, 42.86], [4.96, 4.23, 40.71], [0.43, 6.35, 40.75], [1.92, 6.35, 38.58], [3.45, 4.22, 38.58], [4.95, 4.22, 36.41], [0.42, 6.35, 36.41], [1.92, 6.35, 34.25], [3.45, 4.22, 34.25], [4.95, 4.21, 32.09], [0.4, 6.35, 32.11], [1.92, 6.35, 29.98], [3.44, 4.21, 29.94], [4.88, 4.36, 27.78], [0.57, 6.35, 27.76]], "largest_force_eV_per_A": 0.056}, "notes_on_the_results": {"warnings": ["The method joins the film to the table's slab again only where under 0.5 J/m² of work is left, so this joined cell is the search's own, and may not be the lowest. A lower one would have a higher work, and could have another line-up and dipole.", "The comparison with measurements had each search's own bare slabs and joined cell, so it doesn't test a work that is found this way.", "The comparison with measurements had no search of the whole zone, and took every spin–orbit shift from r²SCAN, so it doesn't test how the edges of LaYO₃ are found here."]}, "run_times": ["structure search with the learned potential PET-MAD and D3 (106 atoms): 201 s on 16 vCPUs (AMD EPYC).", "r²SCAN+rVV10 potentials and edges of a bulk crystal in our DFT code, 2 runs (2 to 20 atoms): 4 to 8 s each on 16 vCPUs (AMD EPYC).", "HSE06 band edges of a bulk crystal in our DFT code (20 atoms): 29 s on 60 vCPUs (AMD EPYC).", "HSE06 band edges of a bulk crystal in our DFT code (2 atoms): 26 s on 16 vCPUs (Intel Xeon).", "r²SCAN+rVV10 relaxation of a slab in our DFT code, 3 runs (36 to 106 atoms): 26 to 439 s each on 16 vCPUs (AMD EPYC).", "r²SCAN+rVV10 single point of a slab in our DFT code, 3 runs (36 to 106 atoms): 36 to 224 s each on 16 vCPUs (AMD EPYC).", "r²SCAN+rVV10 single point of the table's slab in our DFT code (70 atoms): 47 s on 16 vCPUs (AMD EPYC).", "HSE06 band edges of LaYO₃, at listed points and over the zone, in our DFT code (20 atoms): 23 s on 16 vCPUs (AMD EPYC).", "HSE06 band edges of ZnTe, at listed points and over the zone, in our DFT code (2 atoms): 11 s on 16 vCPUs (Intel Xeon)."]}